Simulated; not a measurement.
{"series": "Y in silicides, on a non-metal's site", "what_changes": "the host", "about": "These values are gathered from the members' own records, and the series may have further members that aren't given here. A pair of members is compared in the methods that have both. The methods disagree on it if two put it in opposite orders, each by more than any stated margin, and it's otherwise too close to tell if one is within that margin. Signs are counted likewise. A percentage is null where the mean size is within the margin. Agreement between methods doesn't show that they're right.", "quantities": [{"quantity": "the solution energy from the guest's element, with the replaced atom going to its own pure element, in eV", "methods_and_checks": [{"for": ["C49 TiSi₂ (Si site)", "TiSi (Si site)", "TiSi₂ (Si site)", "Ti₅Si₃ (Si site)", "CoSi₂ (Si site)", "NiSi (Si site)", "NiSi₂ (Si site)", "Ni₂Si (Si site)", "Ni₃Si (Si site)", "ZrSi₂ (Si site)", "NbSi₂ (Si site)", "MoSi₂ (Si site)", "Mo₃Si (Si site)", "CsCl-type RuSi (Si site)", "RhSi (Si site)", "Pd₂Si (Si site)", "TaSi₂ (Si site)", "WSi₂ (Si site)", "IrSi (Si site)"], "about": "Calculated in the DFT code at 0 K, at r²SCAN's structures, which began from a learned potential's search. The other methods are single points. These solution energies haven't been checked against measurements."}, {"for": ["VSi₂ (Si site)", "CoSi (Si site)"], "about": "The other methods are single points. These solution energies haven't been checked against measurements."}], "members": [{"member": "C49 TiSi₂ (Si site)", "r²SCAN": 2.22, "PBEsol": 2.25, "RPBE": 2.06, "optB86b-vdW": 1.96}, {"member": "TiSi (Si site)", "r²SCAN": 4.75, "PBEsol": 4.6, "RPBE": 4.5, "optB86b-vdW": 4.4}, {"member": "TiSi₂ (Si site)", "r²SCAN": 2.3, "PBEsol": 2.47, "RPBE": 2.26, "optB86b-vdW": 2.09}, {"member": "Ti₅Si₃ (Si site)", "r²SCAN": 5.53, "PBEsol": 5.25, "RPBE": 5.24, "optB86b-vdW": 5.06}, {"member": "VSi₂ (Si site)"}, {"member": "CoSi (Si site)"}, {"member": "CoSi₂ (Si site)", "r²SCAN": 2.24, "PBEsol": 2.13, "RPBE": 1.87, "optB86b-vdW": 1.74}, {"member": "NiSi (Si site)", "r²SCAN": 1.17, "PBEsol": 1.38, "RPBE": 1.05, "optB86b-vdW": 0.97}, {"member": "NiSi₂ (Si site)", "r²SCAN": 1.0, "PBEsol": 1.03, "RPBE": 0.77, "optB86b-vdW": 0.64}, {"member": "Ni₂Si (Si site)", "r²SCAN": 2.17, "PBEsol": 2.23, "RPBE": 1.85, "optB86b-vdW": 1.74}, {"member": "Ni₃Si (Si site)", "r²SCAN": 2.23, "PBEsol": 2.28, "RPBE": 1.87, "optB86b-vdW": 1.77}, {"member": "ZrSi₂ (Si site)", "r²SCAN": 1.96, "PBEsol": 2.05, "RPBE": 1.97, "optB86b-vdW": 1.85}, {"member": "NbSi₂ (Si site)", "r²SCAN": 2.86, "PBEsol": 2.97, "RPBE": 2.79, "optB86b-vdW": 2.58}, {"member": "MoSi₂ (Si site)", "note": "Its own record lists a doubt.", "r²SCAN": 3.14, "PBEsol": 3.19, "RPBE": 2.99, "optB86b-vdW": 2.74}, {"member": "Mo₃Si (Si site)", "r²SCAN": 4.55, "PBEsol": 4.48, "RPBE": 4.28, "optB86b-vdW": 4.1}, {"member": "CsCl-type RuSi (Si site)", "r²SCAN": 0.85, "PBEsol": 1.1, "RPBE": 1.01, "optB86b-vdW": 0.72}, {"member": "RhSi (Si site)", "r²SCAN": 1.94, "PBEsol": 2.18, "RPBE": 1.87, "optB86b-vdW": 1.72}, {"member": "Pd₂Si (Si site)", "r²SCAN": 0.06, "PBEsol": 0.61, "RPBE": 0.05, "optB86b-vdW": 0.17}, {"member": "TaSi₂ (Si site)", "r²SCAN": 3.2, "PBEsol": 3.21, "RPBE": 3.01, "optB86b-vdW": 2.81}, {"member": "WSi₂ (Si site)", "note": "Its own record lists a doubt.", "r²SCAN": 3.57, "PBEsol": 3.54, "RPBE": 3.32, "optB86b-vdW": 3.08}, {"member": "IrSi (Si site)", "r²SCAN": 1.71, "PBEsol": 1.88, "RPBE": 1.65, "optB86b-vdW": 1.45}]}]}